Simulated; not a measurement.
{"property": "nucleation of a metal on a surface: a small cluster, flat against heaped", "metal": "Ir", "atoms": 2, "substrate": "bare RuAl(110)", "series": ["Ir clusters on bare RuAl(110), by the number of atoms", "Clusters of 2 atoms on bare RuAl(110), by the metal", "Clusters of 2 Ir atoms, by the substrate"], "slab": "The slab was cut from the bulk crystal, with 4 atomic layers. The lowest 2 are held at the bulk's places. Its cell has 64 atoms. In r²SCAN+rVV10 this slab is slightly lower with weak magnetic moments, which may be an artefact of the functional.", "method": "Plane-wave PAW DFT, with a dipole correction, a 3×3 k-mesh and 0.15 eV of Gaussian smearing, from which the energies are extrapolated to none. PBEsol (cutoff 420 eV) chose the structures. r²SCAN+rVV10 (570 eV) and RPBE (420 eV) relaxed those again wherever they give a value, with no wider search. All are on r²SCAN+rVV10's lattice. In the DFT code each final energy had a search for lower electronic states with collinear spins, which doesn't try every magnetic order. There is no spin–orbit, zero-point or thermal term, and no vibrations were calculated. The free atom is in each method's lowest state, which needn't be the real atom's.", "search": "The learned potentials PET-MAD-S v1.6.0 and PET-OMat-S v1.0.0 (with D3) and a third one relaxed 350 random, grown and altered starts, and any that split or came within 4.3 Å of its periodic image was dropped. PBEsol at 420 eV on a 2×2 k-mesh shifted off Γ began to relax 9 of their low structures, and went on with 2, of which 2 had the full settings. A potential also chose some of the relaxations' steps, but every structure here ends on DFT's own forces (at most 0.06 eV/Å, or 0.08 in the other relaxed methods).", "definitions": "A cluster is heaped if an atom sits on top of others, or stands over 1.2 Å above one and clearly further from the slab, so an upright one counts. Any other is called flat, and can be tilted, puckered or even three-dimensional. Either may be a saddle. One under which a bond of the slab has parted counts apart, as reacted. Reactions, alloying and defects weren't searched for. But for their difference, the energies are of the lower of flat and heaped, and a positive binding is a gain.", "known_errors": "This method missed our own marks against measurements. In r²SCAN+rVV10, dimers' binding on metals had a median error of 47% (0.09 eV; always guessing the measured median gives 34%), too strong in 6 of 14, with the right sign in 10 of 11 changes over 0.1 eV. Lone atoms' binding, nearly all on metals, had a median error of 26% (0.53 eV; always guessing the measured median gives 15%), too strong in 21 of 26, with the right sign in 48 of 62 changes over 0.1 eV. Whether the flat cluster of six is the lower gave the observed wetting in 50 of 59 pairs, and wrongly said 'wets' in 9 and 'does not wet' in 0, while guessing that metals alone are wetted gets 50. No nitride, silica or passivated face was among these. A search of twice the effort from another seed, on 25 random pairs of this sort, ended over 0.1 eV lower for 8 of 129 structures and as much higher for 1 (by at most 1.2 eV, or 11% of that one's binding against free atoms). It found 6 forms that the first hadn't, and missed 3. With a denser mesh (and a metal one layer thicker) or a wider sheet, the binding per atom of 12 clusters of four against free atoms moved by at most 0.09 eV (2%). Heaped less flat moved by at most 0.11 eV (10% of its mean size), but for one case whose new search missed the lowest heap, by 2.0 eV.", "doubts": ["Some of these results are doubtful; see the notes after them."], "energies_eV": {"heaped less flat, for the whole cluster (positive if flat is lower)": {"PBEsol": 3.43, "r²SCAN+rVV10": 3.29, "RPBE": 2.79}, "binding per atom, against lone adatoms": {"PBEsol": 0.39, "r²SCAN+rVV10": 0.42, "RPBE": 0.4}, "binding of the last atom, against a lone adatom": {"PBEsol": 0.77, "r²SCAN+rVV10": 0.84, "RPBE": 0.79}, "energy per atom over the bulk metal": {"PBEsol": 1.1, "r²SCAN+rVV10": 1.1, "RPBE": 0.82}, "binding per atom, against free atoms": {"PBEsol": 7.27, "r²SCAN+rVV10": 6.48, "RPBE": 5.71}}, "agreement_on_the_sign": {"heaped less flat, for the whole cluster (positive if flat is lower)": "all 3 methods agree", "binding per atom, against lone adatoms": "all 3 methods agree"}, "structures_in_PBEsol": {"surface_cell_ang": [[11.91, 0.0], [-5.95, 8.42]], "flat": {"shape": "a line", "raised_atoms": 0, "distances_between_neighbours_ang": [2.48], "each_atom's_nearest_in_the_slab_ang": ["Al 2.38, Ru 2.45, Ru 2.45", "Al 2.38, Ru 2.45, Ru 2.45"], "heights_over_the_clean_slab's_highest_atom_but_H_ang": [1.77, 1.77], "largest_move_of_a_slab_atom_but_H_ang": 0.26, "bader_charge_e": -1.19, "atoms'_Hirshfeld_moments_muB": [0.0, 0.0], "moment_of_the_cell_muB": 0.0, "work_function_eV": 4.83, "binding_within_the_cluster_lifted_off_and_frozen_eV": 4.48, "binding_of_that_frozen_cluster_to_the_slab_eV": 10.06, "distance_to_its_periodic_image_ang": 8.4, "atoms_from_its_middle_ang": ["Ir 0.00 -1.24 0.00", "Ir 0.00 1.24 0.00"], "nearest_slab_atoms_ang": ["Al 0.00 0.00 -2.03", "Ru 1.50 2.15 -1.70", "Ru -1.51 2.15 -1.70", "Ru -1.50 -2.15 -1.70", "Ru 1.50 -2.15 -1.70"]}, "heaped": {"shape": "a line", "raised_atoms": 1, "distances_between_neighbours_ang": [2.21], "each_atom's_nearest_in_the_slab_ang": ["Ru 4.30", "Ru 2.39, Ru 2.39, Al 2.68, Al 2.68"], "heights_over_the_clean_slab's_highest_atom_but_H_ang": [3.94, 1.73], "largest_move_of_a_slab_atom_but_H_ang": 0.12, "bader_charge_e": -0.88, "atoms'_Hirshfeld_moments_muB": [0.7, 0.1], "moment_of_the_cell_muB": 0.7, "work_function_eV": 5.0, "binding_within_the_cluster_lifted_off_and_frozen_eV": 5.37, "binding_of_that_frozen_cluster_to_the_slab_eV": 5.74, "distance_to_its_periodic_image_ang": 10.3, "atoms_from_its_middle_ang": ["Ir 0.00 0.01 1.11", "Ir 0.00 -0.01 -1.11"], "nearest_slab_atoms_ang": ["Ru 1.58 -0.01 -2.90", "Ru -1.58 -0.01 -2.90", "Al 0.00 2.13 -2.72", "Al 0.00 -2.15 -2.72"]}}, "lone_adatom": {"binding_against_the_free_atom_eV": {"PBEsol": 6.89, "r²SCAN+rVV10": 6.06, "RPBE": 5.31}, "in_PBEsol": {"each_atom's_nearest_in_the_slab_ang": ["Ru 2.37, Ru 2.37, Al 2.54, Al 2.54"], "heights_over_the_clean_slab's_highest_atom_but_H_ang": [1.52], "largest_move_of_a_slab_atom_but_H_ang": 0.3, "bader_charge_e": -1.08, "atoms'_Hirshfeld_moments_muB": [0.0], "moment_of_the_cell_muB": 0.0, "work_function_eV": 4.74}}, "free_atom's_unpaired_electrons": {"PBEsol": 3.0, "r²SCAN+rVV10": 3.0, "RPBE": 3.0}, "bulk_metal_cohesive_energy_eV": {"PBEsol": 8.38, "r²SCAN+rVV10": 7.58, "RPBE": 6.53}, "clean_slab_in_PBEsol": {"work_function_eV": 4.78}, "notes_on_the_results": {"doubts": ["The program questioned the state or energy of the lone adatom in r²SCAN+rVV10 (lower_energy_magnetic_state), the heaped cluster in r²SCAN+rVV10 (unconfirmed_state) and the clean slab in r²SCAN+rVV10 (lower_energy_magnetic_state).", "The clean slab is magnetic in r²SCAN+rVV10, which may be an artefact, and the energies there include whatever of that magnetism the metal quenches."]}, "run_times": ["relaxations with a learned potential, and not DFT, 6 runs (65 to 66 atoms): 1 to 11 s each on one shared H100.", "search for a cluster's structures on the learned potential PET-MAD-S v1.6.0, 2 runs (65 to 66 atoms): 82 to 199 s each on 8 vCPUs (Intel Xeon).", "search for a cluster's structures on the learned potential PET-OMat-S v1.0.0, 2 runs (65 to 66 atoms): 65 to 146 s each on 8 vCPUs (Intel Xeon).", "PBEsol points of a first look at a cluster, in the DFT code, 6 runs (65 to 66 atoms): 69 to 122 s each on 8 vCPUs (AMD EPYC, Intel Xeon).", "PBEsol points of a first look at a cluster (first steps chosen on PET-MAD-S v1.6.0, corrected to them), in the DFT code, 6 runs (65 to 66 atoms): 79 to 120 s each on 8 vCPUs (AMD EPYC, Intel Xeon).", "PBEsol points of a first look at a cluster (first steps chosen on PET-OMat-S v1.0.0, corrected to them), in the DFT code, 3 runs (65 to 66 atoms): 91 to 109 s each on 8 vCPUs (AMD EPYC, Intel Xeon).", "PBEsol points that relax a cluster (first steps chosen on PET-MAD-S v1.6.0, corrected to them), in the DFT code, 2 runs (66 atoms): 50 to 86 s each on 8 vCPUs (AMD EPYC).", "PBEsol points that relax a cluster, with the search for lower states (first steps chosen on PET-MAD-S v1.6.0, corrected to them), in the DFT code, 3 runs (65 to 66 atoms): 151 to 341 s each on 16 vCPUs (AMD EPYC, Intel Xeon).", "r²SCAN+rVV10 points that relax a cluster, with the search for lower states (first steps chosen on PET-MAD-S v1.6.0, corrected to them), in the DFT code, 2 runs (66 atoms): 1,138 to 3,654 s each on 16 vCPUs (Intel Xeon, Intel Xeon 6975P-C).", "RPBE points that relax a cluster, with the search for lower states (first steps chosen on PET-MAD-S v1.6.0, corrected to them), in the DFT code, 2 runs (66 atoms): 179 to 247 s each on 16 vCPUs (AMD EPYC).", "PBEsol single points of a cluster lifted off its slab, with the search for lower states, in the DFT code, 2 runs (2 atoms): 14 to 23 s each on 8 vCPUs (AMD EPYC).", "r²SCAN+rVV10 relaxation of a clean slab (64 atoms): 774 s on 16 vCPUs (AMD EPYC).", "PBEsol relaxation of a clean slab, 2 runs (64 atoms): 38 to 125 s each on 16 vCPUs (AMD EPYC).", "test of whether clusters break a slab's bonds, on the learned potential PET-MAD-S v1.6.0 (68 atoms): 63 s on 4 vCPUs (Intel Xeon).", "test of whether clusters break a slab's bonds, on the learned potential PET-OMat-S v1.0.0 (68 atoms): 45 s on 4 vCPUs (Intel Xeon).", "drawing of a cluster's random starts, 14 runs (65 to 70 atoms): 1 to 3 s each on 4 vCPUs (Intel Xeon).", "PBEsol points that relax a cluster, with the search for lower states (first steps chosen on PET-OMat-S v1.0.0, corrected to them), in the DFT code (65 atoms): 443 s on 16 vCPUs (Intel Xeon).", "r²SCAN+rVV10 points that relax a cluster, with the search for lower states (first steps chosen on PET-OMat-S v1.0.0, corrected to them), in the DFT code (65 atoms): 516 s on 16 vCPUs (AMD EPYC).", "RPBE relaxation of a clean slab, 2 runs (64 atoms): 53 to 185 s each on 16 vCPUs (AMD EPYC, Intel Xeon).", "RPBE points that relax a cluster, with the search for lower states (first steps chosen on PET-OMat-S v1.0.0, corrected to them), in the DFT code (65 atoms): 146 s on 16 vCPUs (AMD EPYC).", "PBEsol single point of a clean slab, with the search for lower states, in the DFT code (64 atoms): 132 s on 16 vCPUs (AMD EPYC).", "PBEsol states of a free atom in the DFT code (1 atoms): 30 s on 8 vCPUs (AMD EPYC).", "PBEsol relaxation of a bulk metal in the DFT code (1 atoms): 8 s on 8 vCPUs (AMD EPYC).", "r²SCAN+rVV10 single point of a clean slab, with the search for lower states, in the DFT code (64 atoms): 353 s on 16 vCPUs (AMD EPYC).", "r²SCAN+rVV10 states of a free atom in the DFT code (1 atoms): 242 s on 8 vCPUs (AMD EPYC).", "r²SCAN+rVV10 relaxation of a bulk metal in the DFT code (1 atoms): 12 s on 8 vCPUs (AMD EPYC).", "RPBE single point of a clean slab, with the search for lower states, in the DFT code (64 atoms): 166 s on 16 vCPUs (Intel Xeon).", "RPBE states of a free atom in the DFT code (1 atoms): 49 s on 8 vCPUs (AMD EPYC).", "RPBE relaxation of a bulk metal in the DFT code (1 atoms): 9 s on 8 vCPUs (AMD EPYC)."]}